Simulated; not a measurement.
{"material": "F-43m SiGe(110) on Cm ScAl₃N₄(010) [wurtzite (11-20)]", "family": "junctions of semiconductors and insulators", "design": {"substrate": "ScAl3N4", "film": "SiGe", "fit": 1}, "method": "One abrupt interface between two stoichiometric slabs in vacuum, at 0 K, with the film strained to the substrate. Indices are on the axes of each space group's standard setting. Each crystal was relaxed beforehand in r²SCAN+rVV10 in VASP. The learned potential PET-MAD ranked its faces and endings, and with D3 chose the arrangement, and but for magnetic metals and some other magnets set the film's thinning and inner displacements and each slab's far face, which DFT holds as they are. r²SCAN+rVV10 in our DFT code (PAW, 480 eV, dipole correction) relaxed up to 6 Å on each side of the interface, and the same atoms of each slab alone, for up to three pairs of endings. The values are those of the pair with the highest work of separation less the cost of its two cuts, which is the potential's less what the bare slabs gain in DFT. Band edges are those of the unstrained bulk crystals in HSE06, plus any spin–orbit shift from r²SCAN in VASP, lined up by the atoms' potentials in each slab's middle, and followed to the interface along any field there.", "check_against_measurements": {"summary": "The valence offsets were compared with published measurements on 103 pairs, whatever face was measured, and the conduction offsets on 40, many of them derived from measured gaps. They were 0.91 and 0.93 eV off (root mean square). Half of the valence offsets were within 0.38 eV, but 19 missed by over 1 eV, and the worst by 3.9 eV. Sorted afterwards, those with a face that is said to be made neutral by a partly filled plane, or with a warning of a field, did no better than predicting no change, and those with a gap of over 6 eV were about 1.2 eV off. The work and the dipole are unchecked. About a fifth of the library was added after this comparison: most of its magnets, ordered alloys and semimetals, every crystal of over 24 atoms, and those with Pr, Nd or a noble gas.", "properties": {"valence offset": {"bar": "missed, with a mean error in a change of 0.92 eV, against a bar of 0.35 and 1.76 for predicting no change", "least_change_taken_as_resolved": "0.95 eV"}, "conduction offset": {"bar": "missed, with a mean error in a change of 0.70 eV, against a bar of 0.35 and 1.42 for predicting no change", "least_change_taken_as_resolved": "0.95 eV"}}}, "known_limit": "Our DFT code often warns that a k-mesh, which is shifted off Γ, lacks the crystal's symmetry. For 107 bulk crystals with that warning, the HSE06 gaps were within 0.1 eV of VASP's. Its effect on the slabs is untested.", "warnings": ["ScAl₃N₄ is a small ordered cell, which stands for a crystal whose mixed atoms are usually disordered. Its gap and band edges may differ from a random one's by a few tenths of an eV.", "Nothing tests how far the two crystals would react in time, or whether this interface could be grown. Other faces, endings or oxygen contents can give very different values."], "caution": "Some of these results are doubtful; see the notes after them.", "substrate": {"formula": "ScAl3N4", "space_group": "Cm", "lattice_lengths_A": [11.554, 3.202, 5.592], "face": "(010)", "cells_in_the_ending": 1, "outer_planes_before_relaxing": "ScAl₃N₄, ScAl₃N₄ at 1.6 Å", "on_the_relaxed_bare_face": "each element's outermost atom lies at a depth of 0.0 Å for Sc, 0.1 Å for N and 0.4 Å for Al", "hse06_gap_eV": 5.04, "r2scan_rvv10_gap_without_spin_orbit_coupling_eV": 4.23, "spin_orbit_coupling_included": false, "bare_ionisation_energy_eV": 6.02, "bare_electron_affinity_eV": 0.98}, "film": {"formula": "SiGe", "space_group": "F-43m", "lattice_lengths_A": [5.53, 5.53, 5.53], "face": "(110)", "cells_in_the_ending": 1, "outer_planes_before_relaxing": "SiGe, SiGe at 2.0 Å", "on_the_relaxed_bare_face": "each element's outermost atom lies at a depth of 0.0 Å for Ge and 0.7 Å for Si", "note": "The lattice lengths are the unstrained crystal's, and the bare levels the strained film's.", "hse06_gap_eV": 1.01, "r2scan_rvv10_gap_without_spin_orbit_coupling_eV": 0.72, "spin_orbit_coupling_included": true, "bare_ionisation_energy_eV": 5.18, "bare_electron_affinity_eV": 4.18}, "fit": "5 cells of SiGe(110) on 2 of ScAl₃N₄(010), with [001] along [001], in 113.1 Å² and 322 atoms; the film is strained by +3.4% and +1.1% in the plane and −0.9% along its normal", "values": {"valence_offset_eV": 2.78, "conduction_offset_eV": -1.25, "work_of_separation_J_per_m2": 1.81, "shortest_distance_across_A": 1.77, "interface_dipole_eV": 1.94, "alignment": "straddling (type I), with the lower conduction edge in SiGe and the higher valence edge in SiGe"}, "standard_errors": {}, "definitions": {"valence_offset_eV": "The film's valence edge less the substrate's.", "conduction_offset_eV": "The film's conduction edge less the substrate's.", "work_of_separation_J_per_m2": "The energy to part the interface into two relaxed slabs, with the film still strained.", "shortest_distance_across_A": "The shortest distance between an atom of the substrate and one of the film.", "interface_dipole_eV": "How far joining raises the film's levels against the substrate's, from where a common vacuum level puts them."}, "search": ["the learned potential PET-MAD, with D3's dispersion, relaxed 32 placings, and has a work of separation of 1.96 J/m² for this one", "ScAl₃N₄ ends, before relaxing and in one cell of its face, in ScAl₃N₄, ScAl₃N₄ at 1.6 Å", "SiGe ends, before relaxing and in one cell of its face, in SiGe, SiGe at 2.0 Å", "ScAl₃N₄'s indices are on its ordered cell's axes, and its (010) is the (11-20) face of its parent wurtzite", "the far face of SiGe, away from the interface, is capped with hydrogen, which the count of atoms includes"], "other_endings": [], "bonding": "shortest distance across 1.77 Å (Si–N, the film's atom first); contacts within 1.17 times their covalent radii and 0.7 Å of both atoms' shortest: Si–N 3.5 per nm² at 1.77–1.90 Å, Ge–N 2.7 per nm² at 2.03–2.10 Å, Si–Al 1.8 per nm² at 2.41–2.49 Å, Ge–Al 1.8 per nm² at 2.41–2.78 Å, Ge–Sc 0.9 per nm² at 2.56 Å", "structure": {"cell_A": [[5.592, 0.0, 0.0], [0.001, 20.222, 0.0], [0.0, 0.0, 56.0]], "symbols": "Sc Al Al Al N N N N Sc Al Al Al N N N N Sc Al Al Al N N N N Sc Al Al Al N N N N Sc Al Al Al N N N N Sc Al Al Al N N N N Sc Al Al Al N N N N Sc Al Al Al N N N N Sc Al Al Al N N N N Sc Al Al Al N N N N Sc Al Al Al N N N N Sc Al Al Al N N N N Sc Al Al Al N N N N Sc Al Al Al N N N N Sc Al Al Al N N N N Sc Al Al Al N N N N Sc Al Al Al N N N N Sc Al Al Al N N N N Sc Al Al Al N N N N Sc Al Al Al N N N N Sc Al Al Al N N N N Sc Al Al Al N N N N Sc Al Al Al N N N N Sc Al Al Al N N N N Ge Si Ge Si Ge Si Ge Si Ge Si Ge Si Ge Si Ge Si Ge Si Ge Si Ge Si Ge Si H H Ge Si Ge Si Ge Si Ge Si Ge Si Ge Si Ge Si Ge Si Ge Si Ge Si Ge Si Ge Si H H Ge Si Ge Si Ge Si Ge Si Ge Si Ge Si Ge Si Ge Si Ge Si Ge Si Ge Si Ge Si H H Ge Si Ge Si Ge Si Ge Si Ge Si Ge Si Ge Si Ge Si Ge Si Ge Si Ge Si Ge Si H H Ge Si Ge Si Ge Si Ge Si Ge Si Ge Si Ge Si Ge Si Ge Si Ge Si Ge Si Ge Si H H", "substrate_atoms": 192, "positions_from_the_learned_potential_A": [[2.72, 4.99, 7.0], [4.48, 2.71, 7.58], [3.01, 0.13, 7.45], [4.41, 7.66, 7.48], [4.64, 4.47, 7.28], [2.86, 1.93, 7.36], [4.55, 9.41, 7.08], [2.78, 6.93, 7.36], [0.03, 10.06, 8.67], [1.87, 7.6, 8.81], [5.57, 5.1, 8.77], [1.83, 2.55, 8.82], [2.0, 9.51, 8.81], [0.0, 7.06, 8.83], [1.73, 4.41, 8.69], [0.01, 2.03, 8.87], [2.77, 5.04, 10.35], [4.69, 2.62, 10.46], [2.84, 0.04, 10.42], [4.64, 7.6, 10.44], [4.78, 4.52, 10.42], [2.82, 2.01, 10.42], [4.58, 9.48, 10.35], [2.78, 7.12, 10.44], [0.0, 10.11, 12.0], [1.91, 7.68, 12.0], [0.04, 5.11, 12.0], [1.86, 2.54, 12.0], [2.0, 9.58, 12.0], [0.04, 7.07, 12.0], [1.76, 4.41, 12.0], [0.0, 2.08, 12.0], [2.8, 5.05, 13.6], [4.7, 2.63, 13.6], [2.83, 0.05, 13.6], [4.66, 7.6, 13.6], [4.79, 4.53, 13.6], [2.84, 2.01, 13.6], [4.55, 9.47, 13.6], [2.8, 7.13, 13.6], [0.0, 10.11, 15.21], [1.91, 7.68, 15.21], [0.04, 5.11, 15.21], [1.86, 2.54, 15.21], [2.0, 9.58, 15.21], [0.04, 7.07, 15.21], [1.76, 4.41, 15.21], [0.0, 2.08, 15.21], [2.8, 5.05, 16.81], [4.7, 2.63, 16.81], [2.83, 0.05, 16.81], [4.66, 7.6, 16.81], [4.79, 4.53, 16.81], [2.84, 2.01, 16.81], [4.55, 9.47, 16.81], [2.8, 7.13, 16.81], [0.0, 10.11, 18.41], [1.91, 7.68, 18.41], [0.04, 5.11, 18.41], [1.86, 2.54, 18.41], [2.0, 9.58, 18.41], [0.04, 7.07, 18.41], [1.76, 4.41, 18.41], [0.0, 2.08, 18.41], [2.79, 5.04, 20.05], [4.69, 2.62, 19.99], [2.83, 0.04, 20.0], [4.66, 7.6, 19.97], [4.79, 4.52, 20.03], [2.81, 2.01, 20.03], [4.56, 9.48, 20.02], [2.81, 7.12, 19.98], [0.02, 10.12, 21.6], [1.94, 7.68, 21.56], [0.03, 5.12, 21.63], [1.81, 2.55, 21.58], [2.02, 9.61, 21.6], [0.07, 7.08, 21.52], [1.78, 4.42, 21.77], [5.55, 2.04, 21.63], [2.79, 5.13, 23.41], [4.56, 2.55, 23.17], [2.81, 20.16, 23.18], [4.75, 7.65, 23.12], [4.74, 4.43, 23.23], [2.72, 1.88, 23.2], [4.59, 9.57, 23.27], [2.93, 7.18, 23.11], [5.53, 10.19, 24.92], [1.92, 7.76, 24.62], [0.06, 5.21, 24.73], [1.53, 2.41, 24.52], [1.96, 9.71, 24.77], [0.3, 6.98, 24.39], [1.69, 4.16, 25.06], [5.4, 1.77, 24.75], [2.72, 15.1, 7.0], [4.48, 12.82, 7.58], [3.01, 10.24, 7.45], [4.41, 17.77, 7.48], [4.64, 14.58, 7.28], [2.86, 12.04, 7.36], [4.55, 19.52, 7.08], [2.78, 17.04, 7.36], [0.03, 20.17, 8.67], [1.87, 17.71, 8.81], [5.57, 15.21, 8.77], [1.83, 12.66, 8.82], [2.01, 19.63, 8.81], [0.0, 17.17, 8.83], [1.73, 14.52, 8.69], [0.01, 12.14, 8.87], [2.77, 15.15, 10.35], [4.69, 12.73, 10.46], [2.84, 10.15, 10.42], [4.64, 17.71, 10.44], [4.78, 14.63, 10.42], [2.82, 12.12, 10.42], [4.58, 19.59, 10.35], [2.78, 17.23, 10.44], [0.0, 20.22, 12.0], [1.91, 17.79, 12.0], [0.04, 15.22, 12.0], [1.86, 12.66, 12.0], [2.0, 19.69, 12.0], [0.04, 17.18, 12.0], [1.76, 14.53, 12.0], [0.0, 12.19, 12.0], [2.8, 15.17, 13.6], [4.7, 12.74, 13.6], [2.83, 10.16, 13.6], [4.66, 17.71, 13.6], [4.79, 14.64, 13.6], [2.84, 12.12, 13.6], [4.55, 19.58, 13.6], [2.8, 17.25, 13.6], [0.0, 20.22, 15.21], [1.91, 17.79, 15.21], [0.04, 15.22, 15.21], [1.86, 12.66, 15.21], [2.0, 19.69, 15.21], [0.04, 17.18, 15.21], [1.76, 14.53, 15.21], [0.0, 12.19, 15.21], [2.8, 15.17, 16.81], [4.7, 12.74, 16.81], [2.83, 10.16, 16.81], [4.66, 17.71, 16.81], [4.79, 14.64, 16.81], [2.84, 12.12, 16.81], [4.55, 19.58, 16.81], [2.8, 17.25, 16.81], [0.0, 20.22, 18.41], [1.91, 17.79, 18.41], [0.04, 15.22, 18.41], [1.86, 12.66, 18.41], [2.0, 19.69, 18.41], [0.04, 17.18, 18.41], [1.76, 14.53, 18.41], [0.0, 12.19, 18.41], [2.81, 15.16, 19.98], [4.7, 12.73, 19.97], [2.85, 10.16, 19.98], [4.65, 17.72, 19.97], [4.79, 14.63, 20.0], [2.84, 12.13, 20.0], [4.56, 19.59, 20.05], [2.81, 17.24, 19.99], [5.58, 20.18, 21.66], [1.88, 17.74, 21.54], [0.05, 15.21, 21.55], [1.84, 12.67, 21.54], [1.98, 19.63, 21.61], [0.03, 17.16, 21.58], [1.77, 14.54, 21.62], [0.0, 12.2, 21.58], [2.8, 15.06, 23.23], [4.69, 12.75, 23.12], [2.85, 10.22, 23.15], [4.63, 17.63, 23.12], [4.82, 14.64, 23.17], [2.81, 12.21, 23.18], [4.54, 19.49, 23.32], [2.79, 17.14, 23.14], [5.47, 19.89, 25.05], [1.87, 17.63, 24.66], [5.57, 15.17, 24.77], [1.83, 12.66, 24.77], [1.95, 19.52, 24.8], [0.02, 17.1, 24.75], [1.78, 14.57, 25.05], [5.54, 12.32, 24.77], [1.43, 15.29, 47.72], [0.12, 17.32, 47.74], [4.25, 13.27, 45.84], [2.9, 15.29, 45.84], [1.46, 15.29, 43.9], [0.09, 13.26, 43.9], [4.25, 13.26, 41.97], [2.89, 15.28, 41.96], [1.46, 15.28, 40.03], [0.09, 13.26, 40.03], [4.25, 13.26, 38.09], [2.89, 15.28, 38.09], [1.46, 15.28, 36.16], [0.09, 13.26, 36.15], [4.25, 13.26, 34.22], [2.89, 15.28, 34.22], [1.46, 15.28, 32.28], [0.09, 13.26, 32.28], [4.3, 13.26, 30.27], [2.9, 15.29, 30.3], [1.57, 15.23, 28.27], [0.17, 13.18, 28.3], [4.38, 12.85, 26.32], [3.02, 14.98, 26.26], [2.29, 15.3, 49.0], [4.87, 17.32, 48.97], [1.43, 19.34, 47.72], [0.12, 1.14, 47.74], [4.25, 17.31, 45.84], [2.9, 19.33, 45.84], [1.46, 19.33, 43.9], [0.09, 17.31, 43.9], [4.26, 17.3, 41.97], [2.89, 19.33, 41.96], [1.46, 19.33, 40.03], [0.09, 17.3, 40.03], [4.26, 17.3, 38.09], [2.89, 19.33, 38.09], [1.46, 19.33, 36.16], [0.09, 17.3, 36.15], [4.26, 17.3, 34.22], [2.89, 19.33, 34.22], [1.46, 19.33, 32.28], [0.09, 17.3, 32.28], [4.29, 17.32, 30.26], [2.84, 19.34, 30.25], [1.45, 19.42, 28.22], [0.1, 17.29, 28.23], [4.19, 17.36, 26.26], [2.94, 19.71, 26.27], [2.29, 19.34, 49.0], [4.87, 1.14, 48.97], [1.43, 3.16, 47.72], [0.12, 5.18, 47.74], [4.25, 1.13, 45.84], [2.9, 3.16, 45.84], [1.46, 3.15, 43.9], [0.09, 1.13, 43.9], [4.25, 1.13, 41.97], [2.89, 3.15, 41.96], [1.46, 3.15, 40.03], [0.09, 1.13, 40.03], [4.25, 1.13, 38.09], [2.89, 3.15, 38.09], [1.46, 3.15, 36.16], [0.09, 1.13, 36.15], [4.25, 1.13, 34.22], [2.89, 3.15, 34.22], [1.46, 3.15, 32.28], [0.09, 1.13, 32.28], [4.24, 1.12, 30.3], [2.87, 3.12, 30.35], [1.36, 3.2, 28.49], [5.57, 1.23, 28.27], [4.12, 1.76, 26.31], [2.59, 3.76, 26.52], [2.29, 3.16, 49.0], [4.87, 5.18, 48.97], [1.43, 7.21, 47.72], [0.12, 9.23, 47.74], [4.25, 5.18, 45.84], [2.9, 7.2, 45.84], [1.46, 7.2, 43.9], [0.09, 5.18, 43.9], [4.25, 5.17, 41.97], [2.89, 7.19, 41.96], [1.46, 7.19, 40.03], [0.09, 5.17, 40.03], [4.25, 5.17, 38.09], [2.89, 7.19, 38.09], [1.46, 7.19, 36.16], [0.09, 5.17, 36.15], [4.25, 5.17, 34.22], [2.89, 7.19, 34.22], [1.46, 7.19, 32.28], [0.09, 5.17, 32.28], [4.18, 5.16, 30.46], [2.9, 7.2, 30.42], [1.42, 7.17, 28.58], [0.05, 5.2, 28.62], [4.31, 5.28, 26.73], [2.89, 7.13, 26.73], [2.29, 7.21, 49.0], [4.87, 9.23, 48.97], [1.43, 11.25, 47.72], [0.12, 13.27, 47.74], [4.25, 9.22, 45.84], [2.9, 11.24, 45.84], [1.46, 11.24, 43.9], [0.09, 9.22, 43.9], [4.25, 9.22, 41.97], [2.89, 11.24, 41.96], [1.46, 11.24, 40.03], [0.09, 9.22, 40.03], [4.25, 9.22, 38.09], [2.89, 11.24, 38.09], [1.46, 11.24, 36.16], [0.09, 9.22, 36.15], [4.25, 9.22, 34.22], [2.89, 11.24, 34.22], [1.46, 11.24, 32.28], [0.09, 9.22, 32.28], [4.22, 9.23, 30.44], [2.9, 11.26, 30.31], [1.5, 11.14, 28.34], [0.12, 9.19, 28.62], [4.28, 8.95, 26.82], [2.66, 10.64, 26.18], [2.29, 11.25, 49.0], [4.87, 13.27, 48.97]], "relaxed_positions_A": [[2.72, 4.99, 7.0], [4.48, 2.71, 7.58], [3.01, 0.13, 7.45], [4.41, 7.66, 7.48], [4.64, 4.47, 7.28], [2.86, 1.93, 7.36], [4.55, 9.41, 7.08], [2.78, 6.93, 7.36], [0.03, 10.06, 8.67], [1.87, 7.6, 8.81], [5.57, 5.1, 8.77], [1.83, 2.55, 8.82], [2.0, 9.51, 8.81], [0.0, 7.06, 8.83], [1.73, 4.41, 8.69], [0.01, 2.03, 8.87], [2.77, 5.04, 10.35], [4.69, 2.62, 10.46], [2.84, 0.04, 10.42], [4.64, 7.6, 10.44], [4.78, 4.52, 10.42], [2.82, 2.01, 10.42], [4.58, 9.48, 10.35], [2.78, 7.12, 10.44], [0.0, 10.11, 12.0], [1.91, 7.68, 12.0], [0.04, 5.11, 12.0], [1.86, 2.54, 12.0], [2.0, 9.58, 12.0], [0.04, 7.07, 12.0], [1.76, 4.41, 12.0], [0.0, 2.08, 12.0], [2.8, 5.05, 13.6], [4.7, 2.63, 13.6], [2.83, 0.05, 13.6], [4.66, 7.6, 13.6], [4.79, 4.53, 13.6], [2.84, 2.01, 13.6], [4.55, 9.47, 13.6], [2.8, 7.13, 13.6], [0.0, 10.11, 15.21], [1.91, 7.68, 15.21], [0.04, 5.11, 15.21], [1.86, 2.54, 15.21], [2.0, 9.58, 15.21], [0.04, 7.07, 15.21], [1.76, 4.41, 15.21], [0.0, 2.08, 15.21], [2.8, 5.05, 16.81], [4.7, 2.63, 16.81], [2.83, 0.05, 16.81], [4.66, 7.6, 16.81], [4.79, 4.53, 16.81], [2.84, 2.01, 16.81], [4.55, 9.47, 16.81], [2.8, 7.13, 16.81], [0.0, 10.11, 18.41], [1.91, 7.68, 18.41], [0.04, 5.11, 18.41], [1.86, 2.54, 18.41], [2.0, 9.58, 18.41], [0.04, 7.07, 18.41], [1.76, 4.41, 18.41], [0.0, 2.08, 18.41], [2.78, 5.03, 20.09], [4.69, 2.62, 20.01], [2.82, 0.05, 20.02], [4.66, 7.61, 19.97], [4.79, 4.51, 20.03], [2.8, 2.01, 20.03], [4.56, 9.49, 20.01], [2.82, 7.1, 19.96], [0.02, 10.09, 21.64], [1.95, 7.67, 21.55], [0.02, 5.13, 21.67], [1.8, 2.54, 21.61], [2.02, 9.6, 21.58], [0.08, 7.1, 21.49], [1.77, 4.42, 21.79], [5.54, 2.01, 21.62], [2.76, 5.13, 23.46], [4.56, 2.52, 23.18], [2.81, 20.14, 23.21], [4.76, 7.63, 23.13], [4.71, 4.39, 23.22], [2.71, 1.85, 23.19], [4.59, 9.55, 23.29], [2.95, 7.15, 23.07], [5.51, 10.23, 24.96], [1.9, 7.73, 24.59], [0.06, 5.12, 24.73], [1.58, 2.31, 24.62], [1.89, 9.63, 24.7], [0.36, 6.84, 24.27], [1.69, 4.09, 25.09], [5.39, 1.74, 24.74], [2.72, 15.1, 7.0], [4.48, 12.82, 7.58], [3.01, 10.24, 7.45], [4.41, 17.77, 7.48], [4.64, 14.58, 7.28], [2.86, 12.04, 7.36], [4.55, 19.52, 7.08], [2.78, 17.04, 7.36], [0.03, 20.17, 8.67], [1.87, 17.71, 8.81], [5.57, 15.21, 8.77], [1.83, 12.66, 8.82], [2.01, 19.63, 8.81], [0.0, 17.17, 8.83], [1.73, 14.52, 8.69], [0.01, 12.14, 8.87], [2.77, 15.15, 10.35], [4.69, 12.73, 10.46], [2.84, 10.15, 10.42], [4.64, 17.71, 10.44], [4.78, 14.63, 10.42], [2.82, 12.12, 10.42], [4.58, 19.59, 10.35], [2.78, 17.23, 10.44], [0.0, 20.22, 12.0], [1.91, 17.79, 12.0], [0.04, 15.22, 12.0], [1.86, 12.66, 12.0], [2.0, 19.69, 12.0], [0.04, 17.18, 12.0], [1.76, 14.53, 12.0], [0.0, 12.19, 12.0], [2.8, 15.17, 13.6], [4.7, 12.74, 13.6], [2.83, 10.16, 13.6], [4.66, 17.71, 13.6], [4.79, 14.64, 13.6], [2.84, 12.12, 13.6], [4.55, 19.58, 13.6], [2.8, 17.25, 13.6], [0.0, 20.22, 15.21], [1.91, 17.79, 15.21], [0.04, 15.22, 15.21], [1.86, 12.66, 15.21], [2.0, 19.69, 15.21], [0.04, 17.18, 15.21], [1.76, 14.53, 15.21], [0.0, 12.19, 15.21], [2.8, 15.17, 16.81], [4.7, 12.74, 16.81], [2.83, 10.16, 16.81], [4.66, 17.71, 16.81], [4.79, 14.64, 16.81], [2.84, 12.12, 16.81], [4.55, 19.58, 16.81], [2.8, 17.25, 16.81], [0.0, 20.22, 18.41], [1.91, 17.79, 18.41], [0.04, 15.22, 18.41], [1.86, 12.66, 18.41], [2.0, 19.69, 18.41], [0.04, 17.18, 18.41], [1.76, 14.53, 18.41], [0.0, 12.19, 18.41], [2.8, 15.14, 20.01], [4.7, 12.72, 19.99], [2.84, 10.17, 19.99], [4.65, 17.72, 19.99], [4.79, 14.63, 20.0], [2.83, 12.14, 19.99], [4.56, 19.59, 20.04], [2.8, 17.22, 19.98], [5.58, 20.15, 21.7], [1.88, 17.72, 21.56], [0.04, 15.22, 21.58], [1.83, 12.67, 21.57], [1.98, 19.61, 21.6], [0.02, 17.16, 21.57], [1.76, 14.54, 21.63], [-0.01, 12.18, 21.58], [2.79, 15.03, 23.29], [4.66, 12.74, 23.14], [2.84, 10.2, 23.17], [4.61, 17.6, 23.16], [4.81, 14.65, 23.17], [2.79, 12.21, 23.15], [4.54, 19.46, 23.35], [2.76, 17.11, 23.13], [5.47, 19.87, 25.11], [1.85, 17.59, 24.69], [5.56, 15.1, 24.84], [1.79, 12.6, 24.81], [1.94, 19.49, 24.8], [-0.0, 17.06, 24.75], [1.79, 14.52, 25.08], [5.49, 12.37, 24.77], [1.48, 15.31, 47.73], [0.16, 17.34, 47.74], [4.3, 13.29, 45.84], [2.94, 15.31, 45.84], [1.51, 15.3, 43.91], [0.14, 13.28, 43.91], [4.3, 13.28, 41.97], [2.94, 15.3, 41.97], [1.51, 15.3, 40.03], [0.14, 13.28, 40.03], [4.3, 13.28, 38.1], [2.94, 15.3, 38.1], [1.51, 15.3, 36.16], [0.14, 13.28, 36.16], [4.3, 13.28, 34.22], [2.94, 15.3, 34.22], [1.51, 15.3, 32.29], [0.14, 13.28, 32.28], [4.37, 13.27, 30.27], [2.99, 15.3, 30.32], [1.68, 15.22, 28.3], [0.29, 13.21, 28.32], [4.39, 12.64, 26.49], [3.12, 14.76, 26.3], [2.34, 15.31, 49.01], [4.92, 17.34, 48.98], [1.48, 19.36, 47.73], [0.16, 1.16, 47.74], [4.3, 17.33, 45.84], [2.94, 19.35, 45.84], [1.51, 19.35, 43.91], [0.14, 17.33, 43.91], [4.3, 17.32, 41.97], [2.94, 19.35, 41.97], [1.51, 19.35, 40.03], [0.14, 17.32, 40.03], [4.3, 17.32, 38.1], [2.94, 19.35, 38.1], [1.51, 19.35, 36.16], [0.14, 17.32, 36.16], [4.3, 17.32, 34.22], [2.94, 19.35, 34.22], [1.51, 19.35, 32.29], [0.14, 17.32, 32.28], [4.36, 17.33, 30.25], [2.89, 19.34, 30.26], [1.46, 19.42, 28.2], [0.15, 17.26, 28.19], [4.12, 17.2, 26.25], [2.99, 19.67, 26.25], [2.34, 19.36, 49.01], [4.92, 1.16, 48.98], [1.48, 3.18, 47.73], [0.16, 5.2, 47.74], [4.3, 1.15, 45.84], [2.94, 3.17, 45.84], [1.51, 3.17, 43.91], [0.14, 1.15, 43.91], [4.3, 1.15, 41.97], [2.93, 3.17, 41.97], [1.51, 3.17, 40.03], [0.14, 1.15, 40.03], [4.3, 1.15, 38.1], [2.93, 3.17, 38.1], [1.51, 3.17, 36.16], [0.14, 1.15, 36.16], [4.3, 1.15, 34.22], [2.93, 3.17, 34.22], [1.51, 3.17, 32.29], [0.14, 1.15, 32.28], [4.27, 1.12, 30.31], [2.91, 3.14, 30.36], [1.4, 3.21, 28.49], [5.59, 1.26, 28.27], [4.09, 1.79, 26.3], [2.64, 3.79, 26.56], [2.34, 3.18, 49.01], [4.92, 5.2, 48.98], [1.48, 7.22, 47.73], [0.16, 9.25, 47.74], [4.3, 5.2, 45.84], [2.94, 7.22, 45.84], [1.51, 7.22, 43.91], [0.14, 5.19, 43.91], [4.3, 5.19, 41.97], [2.94, 7.21, 41.97], [1.51, 7.21, 40.03], [0.14, 5.19, 40.03], [4.3, 5.19, 38.1], [2.94, 7.21, 38.1], [1.51, 7.21, 36.16], [0.14, 5.19, 36.16], [4.3, 5.19, 34.22], [2.94, 7.21, 34.22], [1.51, 7.21, 32.29], [0.14, 5.19, 32.28], [4.21, 5.18, 30.46], [2.92, 7.23, 30.4], [1.43, 7.21, 28.56], [0.09, 5.22, 28.65], [4.34, 5.31, 26.75], [2.88, 7.12, 26.7], [2.34, 7.22, 49.01], [4.92, 9.25, 48.98], [1.48, 11.27, 47.73], [0.16, 13.29, 47.74], [4.3, 9.24, 45.84], [2.94, 11.26, 45.84], [1.51, 11.26, 43.91], [0.14, 9.24, 43.91], [4.3, 9.23, 41.97], [2.94, 11.26, 41.97], [1.51, 11.26, 40.03], [0.14, 9.23, 40.03], [4.3, 9.23, 38.1], [2.94, 11.26, 38.1], [1.51, 11.26, 36.16], [0.14, 9.23, 36.16], [4.3, 9.23, 34.22], [2.94, 11.26, 34.22], [1.51, 11.26, 32.29], [0.14, 9.23, 32.28], [4.27, 9.25, 30.45], [2.95, 11.26, 30.32], [1.58, 11.14, 28.34], [0.11, 9.24, 28.6], [4.25, 8.96, 26.79], [2.63, 10.66, 26.12], [2.34, 11.27, 49.01], [4.92, 13.29, 48.98]], "largest_force_eV_per_A": 0.054}, "notes_on_the_results": {"warnings": ["Alone, the slab of SiGe has states deep in its gap, as a face that isn't fully reconstructed does. Its bare levels, the dipole and the work may therefore be far from a real surface's, and so may the line-up where the crystals hardly bond."]}, "run_times": ["structure search with the learned potential PET-MAD and D3 (322 atoms): 1,281 s on 16 vCPUs (AMD EPYC).", "r²SCAN+rVV10 potentials and edges of a bulk crystal in our DFT code, 2 runs (2 to 8 atoms): 3 to 4 s each on 16 vCPUs (AMD EPYC).", "HSE06 band edges of a bulk crystal in our DFT code, 2 runs (2 to 8 atoms): 4 to 8 s each on 16 vCPUs (AMD EPYC).", "r²SCAN+rVV10 relaxation of a slab in our DFT code (322 atoms): 1,442 s on 60 vCPUs (AMD EPYC).", "r²SCAN+rVV10 single point of a slab in our DFT code (322 atoms): 267 s on 60 vCPUs (AMD EPYC).", "r²SCAN+rVV10 relaxation of a slab in our DFT code, 2 runs (130 to 192 atoms): 204 to 374 s each on 16 vCPUs (AMD EPYC, Intel Xeon).", "r²SCAN+rVV10 single point of a slab in our DFT code, 2 runs (130 to 192 atoms): 58 to 98 s each on 16 vCPUs (AMD EPYC, Intel Xeon)."]}